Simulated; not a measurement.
{"material": "P6₃/mmc Hf(10-11) on F-43m ZnTe(110)", "family": "metals on semiconductors and insulators", "design": {"substrate": "ZnTe", "film": "Hf", "fit": 1}, "method": "One abrupt interface between two stoichiometric slabs in vacuum, at 0 K, with the film strained to the substrate. Indices are on the axes of each space group's standard setting. Each crystal was relaxed beforehand in r²SCAN+rVV10 in VASP. The learned potential PET-MAD ranked its faces and endings, and with D3 chose the arrangement, and but for magnetic metals and some other magnets set the film's thinning and inner displacements and each slab's far face, which DFT holds as they are. r²SCAN+rVV10 in our DFT code (PAW, 480 eV, dipole correction) relaxed up to 6 Å on each side of the interface, and the same atoms of each slab alone, for up to three pairs of endings. The values are those of the pair with the highest work of separation less the cost of its two cuts, which is the potential's less what the bare slabs gain in DFT. Band edges are those of the unstrained bulk crystals in HSE06, plus any spin–orbit shift from r²SCAN in VASP, lined up by the atoms' potentials in each slab's middle, and followed to the interface along any field there.", "check_against_measurements": {"summary": "The barriers were compared with published measurements on 249 pairs, whatever face was measured and with a pair's two barriers related by its measured gap, and were 0.45 eV off for electrons and 0.53 for holes (root mean square), with the largest misses on wide gaps. Their differences between two substrates under one metal beat predicting none, though for electrons only narrowly without the gaps of over 5 eV, but those between two metals on one substrate didn't: they were 0.44 eV off against 0.38, though 70% of those measured at 0.2 eV or more had the right sign. The works were compared with those of 62 pairs, mostly from liquid drops on ceramics or glass and then raised by 28% (the median by which the solid metals' calculated surface energies exceed their liquids' measured surface tensions), and were 0.76 J/m² too high on average, most of all on nitrides, SiC and diamond, and their differences were worse than predicting none (1.04 against 0.54 J/m²). The dipole is unchecked. Where two metals' barriers were calculated to differ by 0.65 eV or more, the measured difference was typically a third of that, so a ranking of metals is the calculation's, and may not hold in real contacts. The 25 electron barriers that were calculated at 0.6 eV or less, with 1.5 eV or more for holes, were 0.5 eV too low on average. About a fifth of the library was added after this comparison: most of its magnets, ordered alloys and semimetals, every crystal of over 24 atoms, and those with Pr, Nd or a noble gas. Eleven electron barriers with those metals, seven of them Cr's, were then 0.77 eV off, or 0.43 without Cr on BN, which was 2.2 eV too low. Three more were stopped unfinished.", "properties": {"electron barrier": {"bar": "missed, with an error in a change of substrate of 0.63 eV, against a bar of 0.40 and 1.31 for predicting no change", "least_change_taken_as_resolved": "0.65 eV"}, "hole barrier": {"bar": "missed, with an error in a change of substrate of 0.80 eV, against a bar of 0.40 and 1.71 for predicting no change", "least_change_taken_as_resolved": "0.8 eV"}}, "failed": {"a barrier's change between two metals on one substrate": "an error of 0.44 eV, against a bar of 0.40 and 0.38 for predicting no change", "work of separation": "an error in a change of 1.04 J/m², against a bar of 0.45 and 0.54 for predicting no change"}}, "known_limit": "Against measurements of liquid metals on crystals with a gap, this method's works of separation did worse than predicting no change. They are those of ideal, clean faces, and can be many times the measured ones, above all on diamond, SiC and nitrides. Our DFT code often warns that a k-mesh, which is shifted off Γ, lacks the crystal's symmetry. For 107 bulk crystals with that warning, the HSE06 gaps were within 0.1 eV of VASP's. Its effect on the slabs is untested.", "warnings": ["Nothing tests how far the two crystals would react in time, or whether this interface could be grown. Other faces, endings or oxygen contents can give very different values."], "caution": "Some of these results are doubtful; see the notes after them.", "substrate": {"formula": "ZnTe", "space_group": "F-43m", "lattice_lengths_A": [6.085, 6.085, 6.085], "face": "(110)", "cells_in_the_ending": 1, "outer_planes_before_relaxing": "ZnTe, ZnTe at 2.2 Å", "on_the_relaxed_bare_face": "each element's outermost atom lies at a depth of 0.0 Å for Te and 0.7 Å for Zn", "hse06_gap_eV": 2.03, "r2scan_rvv10_gap_without_spin_orbit_coupling_eV": 1.83, "spin_orbit_coupling_included": true, "bare_ionisation_energy_eV": 5.37, "bare_electron_affinity_eV": 3.34}, "film": {"formula": "Hf", "space_group": "P6_3/mmc", "lattice_lengths_A": [3.183, 3.183, 5.022], "face": "(10-11)", "cells_in_the_ending": 1, "outer_planes_before_relaxing": "Hf, Hf at 0.4 Å, Hf at 2.4 Å, Hf at 2.8 Å", "note": "The lattice lengths are the unstrained crystal's, and the bare levels the strained film's.", "bare_work_function_eV": 4.17}, "fit": "6 cells of Hf(10-11) on 4 of ZnTe(110), with [1-10-1] along [1-1-2], in 104.7 Å² and 132 atoms; the film is strained by +0.1% and −4.3% in the plane and +1.7% along its normal", "values": {"electron_barrier_eV": 0.78, "hole_barrier_eV": 1.26, "work_of_separation_J_per_m2": 2.06, "shortest_distance_across_A": 2.71, "interface_dipole_eV": 0.05}, "standard_errors": {}, "definitions": {"electron_barrier_eV": "The substrate's conduction edge less the Fermi level.", "hole_barrier_eV": "The Fermi level less the substrate's valence edge.", "work_of_separation_J_per_m2": "The energy to part the interface into two relaxed slabs, with the film still strained.", "shortest_distance_across_A": "The shortest distance between an atom of the substrate and one of the film.", "interface_dipole_eV": "How far joining raises the film's levels against the substrate's, from where a common vacuum level puts them."}, "search": ["the learned potential PET-MAD, with D3's dispersion, relaxed 32 placings, and has a work of separation of 2.14 J/m² for this one", "ZnTe ends, before relaxing and in one cell of its face, in ZnTe, ZnTe at 2.2 Å", "Hf ends, before relaxing and in one cell of its face, in Hf, Hf at 0.4 Å, Hf at 2.4 Å, Hf at 2.8 Å"], "other_endings": [], "bonding": "shortest distance across 2.71 Å (Hf–Zn, the film's atom first); contacts within 1.17 times their covalent radii and 0.7 Å of both atoms' shortest: Hf–Zn 13.4 per nm² at 2.71–3.20 Å, Hf–Te 13.4 per nm² at 2.85–3.19 Å", "structure": {"cell_A": [[4.303, 6.085, 0.0], [-12.909, 6.085, 0.0], [0.0, 0.0, 43.2]], "symbols": "Zn Te Zn Te Zn Te Zn Te Zn Te Zn Te Zn Te Zn Te Zn Te Zn Te Zn Te Zn Te Zn Te Zn Te Zn Te Zn Te Zn Te Zn Te Zn Te Zn Te Zn Te Zn Te Zn Te Zn Te Zn Te Zn Te Zn Te Zn Te Zn Te Zn Te Zn Te Zn Te Zn Te Zn Te Zn Te Zn Te Hf Hf Hf Hf Hf Hf Hf Hf Hf Hf Hf Hf Hf Hf Hf Hf Hf Hf Hf Hf Hf Hf Hf Hf Hf Hf Hf Hf Hf Hf Hf Hf Hf Hf Hf Hf Hf Hf Hf Hf Hf Hf Hf Hf Hf Hf Hf Hf Hf Hf Hf Hf Hf Hf Hf Hf Hf Hf Hf Hf", "substrate_atoms": 72, "positions_from_the_learned_potential_A": [[-8.61, 5.62, 7.45], [-6.46, 10.49, 6.72], [-6.46, 9.14, 8.98], [-8.61, 7.61, 9.09], [-8.61, 12.16, 11.24], [-6.45, 10.63, 11.19], [-6.45, 9.13, 13.36], [-8.61, 7.61, 13.36], [-8.61, 6.09, 15.51], [-6.45, 10.65, 15.51], [-6.45, 9.13, 17.66], [-8.61, 7.61, 17.66], [-8.56, 6.08, 19.78], [-6.43, 10.72, 19.79], [-6.37, 9.19, 21.87], [-8.62, 7.77, 21.86], [-8.01, 7.71, 24.35], [-5.93, 10.3, 24.39], [-4.31, 5.62, 7.45], [-6.46, 4.4, 6.72], [-6.46, 3.06, 8.98], [-4.31, 7.61, 9.09], [-8.61, 6.07, 11.24], [-6.45, 4.55, 11.19], [-2.15, 9.13, 13.36], [-4.3, 7.61, 13.36], [-4.3, 6.09, 15.51], [-6.45, 4.56, 15.51], [-2.15, 9.13, 17.66], [-4.3, 7.61, 17.66], [-4.33, 6.06, 19.79], [-6.46, 4.52, 19.87], [-2.14, 8.92, 21.88], [-4.36, 7.51, 21.99], [-5.26, 6.91, 24.51], [-6.01, 3.7, 24.39], [-8.61, 11.7, 7.45], [2.15, 4.4, 6.72], [2.15, 3.06, 8.98], [-0.0, 1.53, 9.09], [0.0, 6.07, 11.24], [2.15, 4.55, 11.19], [2.15, 3.04, 13.36], [0.0, 1.52, 13.36], [0.0, 0.0, 15.51], [2.15, 4.56, 15.51], [2.15, 3.04, 17.66], [-0.0, 1.52, 17.66], [-8.62, 12.14, 19.76], [2.14, 4.56, 19.8], [2.02, 3.05, 21.91], [-0.06, 1.44, 21.94], [0.16, 0.48, 24.36], [1.6, 4.0, 24.41], [-0.01, 5.62, 7.45], [-2.15, 4.4, 6.72], [-2.15, 3.06, 8.98], [-0.0, 7.61, 9.09], [-4.3, 6.07, 11.24], [-2.15, 4.55, 11.19], [-2.15, 3.04, 13.36], [-0.0, 7.61, 13.36], [0.0, 6.09, 15.51], [-2.15, 4.56, 15.51], [-2.15, 3.04, 17.66], [-0.0, 7.61, 17.66], [0.01, 6.05, 19.74], [-2.15, 4.58, 19.81], [-2.15, 3.09, 21.97], [0.09, 7.55, 21.88], [0.53, 7.09, 24.47], [-2.12, 4.8, 24.1], [-11.5, 6.9, 36.48], [-8.59, 7.81, 36.12], [-10.68, 8.75, 34.17], [-7.82, 9.63, 33.72], [-9.12, 7.6, 31.64], [0.92, 2.36, 31.27], [-8.25, 9.46, 29.21], [-10.44, 7.27, 28.77], [0.44, 2.14, 26.69], [-9.56, 9.13, 26.49], [-5.05, 3.86, 36.48], [-2.13, 4.76, 36.12], [-4.23, 5.71, 34.17], [-1.36, 6.59, 33.72], [-2.67, 4.56, 31.64], [-5.54, 5.4, 31.27], [-1.8, 6.38, 29.16], [-3.97, 4.21, 28.71], [-6.04, 5.27, 26.76], [-3.18, 6.13, 26.4], [0.69, 3.86, 36.48], [-9.3, 10.85, 36.12], [1.51, 5.71, 34.17], [0.07, 0.5, 33.72], [3.07, 4.56, 31.64], [0.2, 5.4, 31.27], [-0.38, 0.33, 29.17], [1.75, 4.23, 28.81], [-0.29, 5.14, 26.57], [2.6, 6.07, 26.42], [-5.77, 6.9, 36.48], [-2.85, 7.81, 36.12], [-4.95, 8.75, 34.17], [-6.38, 3.55, 33.72], [-3.39, 7.6, 31.64], [-6.25, 8.44, 31.27], [-6.82, 3.37, 29.14], [-4.68, 7.28, 28.82], [-6.72, 8.25, 26.69], [-3.86, 9.15, 26.3], [-0.03, 6.9, 36.48], [-1.41, 1.72, 36.12], [-3.51, 2.67, 34.17], [-0.64, 3.55, 33.72], [-1.95, 1.51, 31.64], [-4.82, 2.36, 31.27], [-1.09, 3.37, 29.12], [1.05, 7.25, 28.82], [-0.99, 8.2, 26.74], [-2.44, 2.96, 26.35], [-6.48, 9.95, 36.48], [-7.87, 4.76, 36.12], [-9.97, 5.71, 34.17], [-7.1, 6.59, 33.72], [-8.41, 4.56, 31.64], [-11.27, 5.4, 31.27], [-7.55, 6.45, 29.2], [-5.38, 10.32, 28.81], [-7.46, 11.3, 26.71], [-8.88, 6.07, 26.45]], "relaxed_positions_A": [[-8.61, 5.62, 7.45], [-6.46, 10.49, 6.72], [-6.46, 9.14, 8.98], [-8.61, 7.61, 9.09], [-8.61, 12.16, 11.24], [-6.45, 10.63, 11.19], [-6.45, 9.13, 13.36], [-8.61, 7.61, 13.36], [-8.61, 6.09, 15.51], [-6.45, 10.65, 15.51], [-6.45, 9.13, 17.66], [-8.61, 7.61, 17.66], [-8.55, 6.09, 19.81], [-6.43, 10.72, 19.78], [-6.38, 9.2, 21.87], [-8.63, 7.76, 21.87], [-7.9, 7.55, 24.33], [-5.93, 10.24, 24.4], [-4.31, 5.62, 7.45], [-6.46, 4.4, 6.72], [-6.46, 3.06, 8.98], [-4.31, 7.61, 9.09], [-8.61, 6.07, 11.24], [-6.45, 4.55, 11.19], [-2.15, 9.13, 13.36], [-4.3, 7.61, 13.36], [-4.3, 6.09, 15.51], [-6.45, 4.56, 15.51], [-2.15, 9.13, 17.66], [-4.3, 7.61, 17.66], [-4.33, 6.04, 19.8], [-6.47, 4.5, 19.87], [-2.14, 8.88, 21.89], [-4.38, 7.5, 21.98], [-5.24, 6.96, 24.48], [-6.01, 3.71, 24.36], [-8.61, 11.7, 7.45], [2.15, 4.4, 6.72], [2.15, 3.06, 8.98], [-0.0, 1.53, 9.09], [0.0, 6.07, 11.24], [2.15, 4.55, 11.19], [2.15, 3.04, 13.36], [0.0, 1.52, 13.36], [0.0, 0.0, 15.51], [2.15, 4.56, 15.51], [2.15, 3.04, 17.66], [0.0, 1.52, 17.66], [-8.63, 12.15, 19.77], [2.14, 4.55, 19.8], [2.02, 3.05, 21.94], [-0.05, 1.45, 21.94], [0.1, 0.55, 24.39], [1.55, 4.04, 24.42], [-0.01, 5.62, 7.45], [-2.15, 4.4, 6.72], [-2.15, 3.06, 8.98], [-0.0, 7.61, 9.09], [-4.3, 6.07, 11.24], [-2.15, 4.55, 11.19], [-2.15, 3.04, 13.36], [0.0, 7.61, 13.36], [0.0, 6.09, 15.51], [-2.15, 4.56, 15.51], [-2.15, 3.04, 17.66], [0.0, 7.61, 17.66], [0.02, 6.04, 19.76], [-2.15, 4.57, 19.81], [-2.15, 3.09, 22.0], [0.1, 7.52, 21.91], [0.56, 7.05, 24.48], [-2.14, 4.8, 24.1], [-11.5, 6.92, 36.46], [-8.59, 7.83, 36.1], [-10.68, 8.77, 34.15], [-7.82, 9.65, 33.7], [-9.12, 7.62, 31.62], [0.92, 2.38, 31.25], [-8.26, 9.48, 29.2], [-10.43, 7.3, 28.79], [0.42, 2.12, 26.69], [-9.55, 9.15, 26.45], [-5.05, 3.88, 36.46], [-2.13, 4.78, 36.1], [-4.23, 5.73, 34.15], [-1.36, 6.61, 33.7], [-2.67, 4.58, 31.62], [-5.54, 5.42, 31.25], [-1.79, 6.39, 29.16], [-3.94, 4.25, 28.73], [-6.04, 5.3, 26.73], [-3.21, 6.18, 26.4], [0.69, 3.88, 36.46], [-9.3, 10.87, 36.1], [1.51, 5.73, 34.15], [0.07, 0.52, 33.7], [3.07, 4.58, 31.62], [0.2, 5.42, 31.25], [-0.37, 0.33, 29.17], [1.77, 4.26, 28.79], [-0.3, 5.17, 26.6], [2.58, 6.08, 26.44], [-5.76, 6.92, 36.46], [-2.85, 7.83, 36.1], [-4.95, 8.77, 34.15], [-6.38, 3.57, 33.7], [-3.39, 7.62, 31.62], [-6.25, 8.47, 31.25], [-6.82, 3.38, 29.12], [-4.65, 7.3, 28.81], [-6.68, 8.23, 26.66], [-3.84, 9.2, 26.29], [-0.03, 6.92, 36.46], [-1.41, 1.74, 36.1], [-3.51, 2.69, 34.15], [-0.64, 3.57, 33.7], [-1.95, 1.53, 31.62], [-4.82, 2.38, 31.25], [-1.08, 3.37, 29.12], [1.06, 7.28, 28.8], [-1.02, 8.17, 26.73], [-2.48, 2.96, 26.34], [-6.48, 9.97, 36.46], [-7.87, 4.78, 36.1], [-9.97, 5.73, 34.15], [-7.1, 6.61, 33.7], [-8.41, 4.58, 31.62], [-11.27, 5.42, 31.25], [-7.54, 6.47, 29.18], [-5.36, 10.36, 28.81], [-7.47, 11.33, 26.71], [-8.9, 6.13, 26.47]], "largest_force_eV_per_A": 0.03}, "notes_on_the_results": {"warnings": ["The joined cell has rearranged, moving an atom of Zn in ZnTe by 1.6 Å, and another search could end elsewhere.", "The crystals have begun to react or mix, and the values include that. These atoms have lost at least half of their shortest bonds to their own crystal, and are bonded to the other: 1 Zn of ZnTe (from Te to Hf) and 1 Te of ZnTe (from Zn to Hf)."]}, "run_times": ["structure search with the learned potential PET-MAD and D3 (132 atoms): 211 s on 16 vCPUs (AMD EPYC).", "r²SCAN+rVV10 potentials and edges of a bulk crystal in our DFT code (2 atoms): 4 s on 16 vCPUs (AMD EPYC).", "HSE06 band edges of a bulk crystal in our DFT code (2 atoms): 26 s on 16 vCPUs (Intel Xeon).", "r²SCAN+rVV10 relaxation of a slab in our DFT code, 3 runs (60 to 132 atoms): 34 to 1,344 s each on 16 vCPUs (AMD EPYC).", "r²SCAN+rVV10 single point of a slab in our DFT code, 3 runs (60 to 132 atoms): 78 to 350 s each on 16 vCPUs (AMD EPYC)."]}